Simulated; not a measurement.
{"formula": "Sr2LuPaO6", "space_group": "P2_1/c", "property": "Bader charges", "method": {"name": "r²SCAN, with Bader's analysis of the density", "program": "our DFT code", "known_error": "In our tests on over 100 crystals, our DFT code's and VASP's mean charges of an element differed by 0.01 e in the median, and by about 0.3 e at most, in perchlorates, where our DFT code's match a calculation with all the electrons."}, "notes": ["A Bader charge is not an oxidation state: in a salt it's usually smaller, and in an alloy it also counts how the atoms share the space.", "Our own script averages the atoms' charges, and gives any maximum of the density on a bond between two like atoms of a non-metal or metalloid to those atoms.", "The values leave out spin–orbit coupling.", "The remaining notes are on the crystal's structure and ground state.", "Few compounds of Pa have been made, so a missing competing phase is likelier than usual.", "Where empty 5f levels set the gap, that in r²SCAN can be far narrower than a hybrid functional's, and we haven't tested it against measurement.", "With spin–orbit coupling a gap in r²SCAN is usually too narrow, so it needn't be nearer the real one than the gap without."], "values": {"mean_charges_e": {"Sr": 1.61, "Lu": 2.19, "Pa": 2.89, "O": -1.38}, "mean_basin_volumes_Å3": {"Sr": 16.9, "Lu": 11.8, "Pa": 15.4, "O": 15.2}}, "structure": {"cell": {"a": 5.94, "b": 6.063, "c": 10.352, "beta": 125.18}, "sites": [["Sr", "4e", 0.261, 0.0433, 0.7495], ["Lu", "2a", 0, 0, 0], ["Pa", "2d", 0.5, 0, 0.5], ["O", "4e", 0.1542, 0.0358, 0.2523], ["O", "4e", 0.257, 0.7022, 0.0509], ["O", "4e", 0.3516, 0.208, 0.0536]], "relaxed_in": "r²SCAN", "starting_structure": "a guess, made by putting other elements into a known structure and scaling its cell"}, "ground_state": {"method": "r²SCAN", "program": "our DFT code", "energy_above_hull_meV_per_atom": 0, "magnetic_order": "none"}, "run_times": {"this_property": ["Our DFT code, r²SCAN single point with Bader charges (20 atoms, 140 k-points): 41 s on 16 vCPUs (Intel Xeon)."]}}